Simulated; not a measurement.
{"series": "Pairs of Si on a site of Hf with a defect on a site of O in polar Hf0.5Zr0.5O2 with its cations ordered, at the charge +2", "what_changes": "the partner", "about": "These values are gathered from the members' own records, and the series may have further members that aren't given here. A pair of members is compared in the methods that have both. The methods disagree on it if two put it in opposite orders, each by more than any stated margin, and it's otherwise too close to tell if one is within that margin. Signs are counted likewise. A percentage is null where the mean size is within the margin. Agreement between methods doesn't show that they're right.", "quantities": [{"quantity": "the relaxation volume with the Fermi level tied to the conduction band's edge, in Å³", "methods_and_checks": ["Plane-wave PAW DFT, from supercells' stresses, with each method on its own lattice. Against measurements, and as a share of their mean size, HSE06 missed the volumes of 12 dopants in Si, Ge, GaAs and diamond by 20% on average, the pressure shifts of 16 levels in Si, Ge, GaAs and InP by 19%, and the traceless dipoles of 6 defects in Si and diamond by 26%, with every clear sign right. Most of those levels' shifts are largely the band's own. No other host was checked, and so no oxide or nitride."], "members": [{"member": "C on a site of O", "HSE06": 1.7, "DD-r²SCAN": 2.0, "r²SCAN": 2.2}, {"member": "N on a site of O", "HSE06": 6.3, "DD-r²SCAN": 6.5, "r²SCAN": 6.6}, {"member": "a vacancy of O", "HSE06": 0.6, "DD-r²SCAN": 1.0, "r²SCAN": 1.2}], "agreement": {"margin": 0.7, "all methods": {"on_each_member's_sign": {"agree": 2, "disagree": 0, "too_close_to_tell": 1}, "on_each_pair's_order": {"agree": 3, "disagree": 0}}, "DD-r²SCAN against HSE06": {"on_each_member's_sign": {"agree": 2, "disagree": 0, "too_close_to_tell": 1}, "on_each_pair's_order": {"agree": 3, "disagree": 0}, "mean_difference": 0.3, "mean_absolute_difference_as_percent_of_the_mean_size": 10.5, "mean_absolute_difference_in_changes_between_members_as_percent_of_their_mean_size": 3.5}, "r²SCAN against HSE06": {"on_each_member's_sign": {"agree": 2, "disagree": 0, "too_close_to_tell": 1}, "on_each_pair's_order": {"agree": 3, "disagree": 0}, "mean_difference": 0.467, "mean_absolute_difference_as_percent_of_the_mean_size": 16.3, "mean_absolute_difference_in_changes_between_members_as_percent_of_their_mean_size": 5.3}}}]}